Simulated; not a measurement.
{"series": "Selective deposition: Ru(cymene)(chd) [(1,3-cyclohexadiene)(p-cymene)ruthenium] on a layer of AcOH [acetic acid] on each surface", "what_changes": "the surface", "about": "These values are gathered from the members' own records, and the series may have further members that aren't given here. A pair of members is compared in the methods that have both. The methods disagree on it if two put it in opposite orders, each by more than any stated margin, and it's otherwise too close to tell if one is within that margin. Signs are counted likewise. A percentage is null where the mean size is within the margin. Agreement between methods doesn't show that they're right.", "quantities": [{"quantity": "the whole precursor's adsorption energy on the full layer, in eV", "methods_and_checks": ["Plane-wave PAW DFT on slabs in the DFT code. Learned potentials proposed the structures, r²SCAN+rVV10 converged them, and any other method is a single point on those. Energies have no zero-point terms. Each member has the fastest of its searched reactions, by transition-state theory at 250 °C and 10 Pa, so the sort can change along the series. A product can fall back until its by-product leaves, or until a further step uses it up, which is assumed to take a second. An H atom that splits off an arriving molecule on a metal is assumed not to return. The layer is one packing in a small periodic cell, on an ideal slab, and a missing molecule repeats in every cell. A real layer has a range of gaps, and boundaries and dirt, and can spread aside to make room. A co-reactant can also change it, as by hydrolysing a silane's remaining ligands. So these numbers don't say whether a real film grows. No barrier in a layer has been checked against a measurement. Forty cases on layers were searched again, from another seed and with twice the effort. In r²SCAN+rVV10, 76 bound states moved by 0.06 eV on average (5% of the binding), and three were lower by 0.2 to 0.9 eV. 126 reactions' tops moved by 0.15 eV (13% of their mean distance from the gas's level): 12 were lower by 0.2 to 1.3 eV, and 14 higher by 0.2 to 1.0. So the fastest rate at 250 °C moved over a hundredfold on 17 of 75 faces. Both searches share their potentials and their rules for sites, and can miss the same path. These are calculated steps on ideal slabs, and no forecast of whether or where a film grows, even where the methods agree. A rule that we built on such steps called 22 of 50 published cases of selective deposition rightly (44%), where always saying “no selectivity” gets 25."], "members": [{"member": "amorphous Si₃N₄ with 4.3 NH₂ and 4.3 NH per nm²", "r²SCAN+rVV10": -0.95, "rev-vdW-DF2": -0.85, "optB88-vdW": -1.23, "HSE06-D3(BJ)": -0.98}, {"member": "bare Ru(0001)", "r²SCAN+rVV10": -0.58, "rev-vdW-DF2": -0.48, "optB88-vdW": -0.74}, {"member": "methylated amorphous SiO₂ (a model of SiOCH), with 2.8 Si–CH₃ and 1.4 OH per nm²", "r²SCAN+rVV10": -0.76, "rev-vdW-DF2": -0.7, "optB88-vdW": -1.06, "HSE06-D3(BJ)": -0.89, "ωB97M-V": -0.89}]}, {"quantity": "the energy of the fastest reaction's top on the full layer, from the reactants, in eV", "methods_and_checks": ["Plane-wave PAW DFT on slabs in the DFT code. Learned potentials proposed the structures, r²SCAN+rVV10 converged them, and any other method is a single point on those. Energies have no zero-point terms. Each member has the fastest of its searched reactions, by transition-state theory at 250 °C and 10 Pa, so the sort can change along the series. A product can fall back until its by-product leaves, or until a further step uses it up, which is assumed to take a second. An H atom that splits off an arriving molecule on a metal is assumed not to return. The layer is one packing in a small periodic cell, on an ideal slab, and a missing molecule repeats in every cell. A real layer has a range of gaps, and boundaries and dirt, and can spread aside to make room. A co-reactant can also change it, as by hydrolysing a silane's remaining ligands. So these numbers don't say whether a real film grows. No barrier in a layer has been checked against a measurement. Forty cases on layers were searched again, from another seed and with twice the effort. In r²SCAN+rVV10, 76 bound states moved by 0.06 eV on average (5% of the binding), and three were lower by 0.2 to 0.9 eV. 126 reactions' tops moved by 0.15 eV (13% of their mean distance from the gas's level): 12 were lower by 0.2 to 1.3 eV, and 14 higher by 0.2 to 1.0. So the fastest rate at 250 °C moved over a hundredfold on 17 of 75 faces. Both searches share their potentials and their rules for sites, and can miss the same path. These are calculated steps on ideal slabs, and no forecast of whether or where a film grows, even where the methods agree. A rule that we built on such steps called 22 of 50 published cases of selective deposition rightly (44%), where always saying “no selectivity” gets 25."], "members": [{"member": "amorphous Si₃N₄ with 4.3 NH₂ and 4.3 NH per nm²", "note": "N–H* + Ru(cymene)(chd) → N–Ru(cymene)(chd·H)*.", "r²SCAN+rVV10": 2.02, "rev-vdW-DF2": 2.2, "optB88-vdW": 1.67, "HSE06-D3(BJ)": 2.23}, {"member": "bare Ru(0001)", "note": "[C₂H₃O₂]* + Ru(cymene)(chd) → [C₂H₃O₂]Ru(cymene)* + chd, where the inhibitor's group is in square brackets. Its top is a constrained structure, and no saddle.", "rev-vdW-DF2": 2.86, "optB88-vdW": 2.31}, {"member": "methylated amorphous SiO₂ (a model of SiOCH), with 2.8 Si–CH₃ and 1.4 OH per nm²", "note": "O–H* + Ru(cymene)(chd) → O–Ru(cymene)(chd·H)*. Its top is a constrained structure, and no saddle.", "r²SCAN+rVV10": 1.16, "rev-vdW-DF2": 1.27, "optB88-vdW": 0.77, "HSE06-D3(BJ)": 1.22, "ωB97M-V": 1.2}]}, {"quantity": "the whole precursor's adsorption energy on the layer with one molecule missing, in eV", "methods_and_checks": ["Plane-wave PAW DFT on slabs in the DFT code. Learned potentials proposed the structures, r²SCAN+rVV10 converged them, and any other method is a single point on those. Energies have no zero-point terms. Each member has the fastest of its searched reactions, by transition-state theory at 250 °C and 10 Pa, so the sort can change along the series. A product can fall back until its by-product leaves, or until a further step uses it up, which is assumed to take a second. An H atom that splits off an arriving molecule on a metal is assumed not to return. The layer is one packing in a small periodic cell, on an ideal slab, and a missing molecule repeats in every cell. A real layer has a range of gaps, and boundaries and dirt, and can spread aside to make room. A co-reactant can also change it, as by hydrolysing a silane's remaining ligands. So these numbers don't say whether a real film grows. No barrier in a layer has been checked against a measurement. Forty cases on layers were searched again, from another seed and with twice the effort. In r²SCAN+rVV10, 76 bound states moved by 0.06 eV on average (5% of the binding), and three were lower by 0.2 to 0.9 eV. 126 reactions' tops moved by 0.15 eV (13% of their mean distance from the gas's level): 12 were lower by 0.2 to 1.3 eV, and 14 higher by 0.2 to 1.0. So the fastest rate at 250 °C moved over a hundredfold on 17 of 75 faces. Both searches share their potentials and their rules for sites, and can miss the same path. These are calculated steps on ideal slabs, and no forecast of whether or where a film grows, even where the methods agree. A rule that we built on such steps called 22 of 50 published cases of selective deposition rightly (44%), where always saying “no selectivity” gets 25."], "members": [{"member": "amorphous Si₃N₄ with 4.3 NH₂ and 4.3 NH per nm²", "r²SCAN+rVV10": -1.07, "rev-vdW-DF2": -0.88, "optB88-vdW": -1.33, "HSE06-D3(BJ)": -1.04, "ωB97M-V": -1.27}, {"member": "bare Ru(0001)", "r²SCAN+rVV10": -0.58, "rev-vdW-DF2": -0.48, "optB88-vdW": -0.73}]}, {"quantity": "the energy of the fastest reaction's top on the layer with one molecule missing, from the reactants, in eV", "methods_and_checks": ["Plane-wave PAW DFT on slabs in the DFT code. Learned potentials proposed the structures, r²SCAN+rVV10 converged them, and any other method is a single point on those. Energies have no zero-point terms. Each member has the fastest of its searched reactions, by transition-state theory at 250 °C and 10 Pa, so the sort can change along the series. A product can fall back until its by-product leaves, or until a further step uses it up, which is assumed to take a second. An H atom that splits off an arriving molecule on a metal is assumed not to return. The layer is one packing in a small periodic cell, on an ideal slab, and a missing molecule repeats in every cell. A real layer has a range of gaps, and boundaries and dirt, and can spread aside to make room. A co-reactant can also change it, as by hydrolysing a silane's remaining ligands. So these numbers don't say whether a real film grows. No barrier in a layer has been checked against a measurement. Forty cases on layers were searched again, from another seed and with twice the effort. In r²SCAN+rVV10, 76 bound states moved by 0.06 eV on average (5% of the binding), and three were lower by 0.2 to 0.9 eV. 126 reactions' tops moved by 0.15 eV (13% of their mean distance from the gas's level): 12 were lower by 0.2 to 1.3 eV, and 14 higher by 0.2 to 1.0. So the fastest rate at 250 °C moved over a hundredfold on 17 of 75 faces. Both searches share their potentials and their rules for sites, and can miss the same path. These are calculated steps on ideal slabs, and no forecast of whether or where a film grows, even where the methods agree. A rule that we built on such steps called 22 of 50 published cases of selective deposition rightly (44%), where always saying “no selectivity” gets 25."], "members": [{"member": "amorphous Si₃N₄ with 4.3 NH₂ and 4.3 NH per nm²", "note": "N–H* + Ru(cymene)(chd) → N–Ru(cymene)(chd·H)*.", "r²SCAN+rVV10": 1.25, "rev-vdW-DF2": 1.45, "optB88-vdW": 0.86, "HSE06-D3(BJ)": 1.5, "ωB97M-V": 1.4}, {"member": "bare Ru(0001)", "note": "Ru(cymene)(chd) → C₁₆H₂₁Ru* + H*, by C–H scission.", "r²SCAN+rVV10": 0.99, "rev-vdW-DF2": 1.4, "optB88-vdW": 1.17}]}]}